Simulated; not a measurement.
{"formula": "BaIn2Te4", "space_group": "P4/nbm", "property": "phonon spectrum", "method": {"name": "harmonic phonons by finite displacements in r²SCAN+rVV10", "program": "The DFT code for the forces and phonopy 4.13 for the interpolation, with our own scripts for the force constants and sums", "known_error": "In our tests of r²SCAN on insulators without moments, the highest optical frequency at Γ, without any longitudinal shift, was typically 1.3% from the measured one (91 crystals) and the entropy at 298 K 1.2% (62), with nine in ten within about 6 and 4%, but one soft polar mode was 30% too low."}, "notes": ["The force constants are from frozen waves at 6 distinct wavevectors, on a superlattice that is at least 14 Å across.", "The LO–TO splitting is from Born charges and ε∞ found by perturbation theory with r²SCAN.", "The sums over the modes are given whether or not the crystal survives to each temperature, and leave out anharmonicity and thermal expansion.", "An instability between the calculated wavevectors could be missed, as could a weak one to a uniform strain.", "The Debye temperature is that of a Debye spectrum with the same mean frequency, and can lie far from the usual one, which rests on the sound waves.", "The dispersion's lines are in the reciprocal axes of the conventional cell, and run from Γ up to the wave that doubles the primitive cell. A point with * is interpolated, which is least sure for the lowest branches, and can make a real mode imaginary. At ζ = 0 the longitudinal modes have their shift for that direction.", "The values leave out spin–orbit coupling.", "The remaining notes are on the crystal's structure and ground state.", "The gap in r²SCAN+rVV10 is typically 20 to 30% too narrow, by our tests.", "With spin–orbit coupling a gap in r²SCAN+rVV10 is usually too narrow, so it needn't be nearer the real one than the gap without."], "structure": {"origin_choice": 2, "cell": {"a": 8.568, "c": 7.141}, "sites": [["Ba", "2a", 0.25, 0.25, 0], ["In", "2c", 0.75, 0.25, 0], ["In", "2d", 0.75, 0.25, 0.5], ["Te", "8m", 0.0703, 0.9297, 0.25]], "relaxed_in": "r²SCAN+rVV10", "starting_structure": "a guess, made by putting other elements into another crystal's structure, and relaxing or resizing it with learned potentials"}, "values": {"has_imaginary_modes": false, "highest_frequency_cm-1": 195, "optical_frequencies_at_gamma_cm-1": [32, 42, 42, 46, 52, 52, 52, 52, 60, 60, 60, 64, 75, 78, 78, 82, 83, 86, 86, 90, 94, 98, 98, 111, 117, 133, 134, 141, 141, 144, 144, 148, 150, 167, 167, 180, 180, 194, 195], "frequencies_at_zone_boundary_cm-1": {"X": [26, 26, 29, 29, 42, 42, 48, 48, 51, 51, 54, 54, 60, 60, 63, 63, 79, 79, 82, 82, 88, 88, 95, 95, 100, 100, 116, 116, 134, 134, 142, 142, 142, 142, 149, 149, 172, 172, 180, 180, 194, 194], "A": [27, 27, 42, 42, 44, 44, 46, 46, 49, 49, 59, 59, 62, 62, 65, 65, 72, 72, 81, 81, 85, 85, 92, 92, 98, 98, 121, 121, 128, 128, 142, 142, 144, 144, 171, 171, 174, 174, 178, 178, 179, 179], "Z": [27, 27, 39, 39, 39, 47, 47, 48, 48, 55, 59, 61, 61, 65, 68, 69, 69, 74, 74, 78, 78, 85, 88, 88, 100, 100, 121, 122, 128, 129, 142, 142, 144, 144, 171, 171, 173, 173, 174, 177, 185, 187], "M": [34, 34, 37, 37, 40, 40, 43, 43, 47, 47, 56, 56, 57, 57, 69, 69, 80, 80, 84, 84, 88, 88, 91, 91, 99, 99, 117, 117, 135, 135, 140, 140, 144, 144, 149, 149, 167, 167, 180, 180, 195, 195], "R": [34, 34, 39, 39, 42, 42, 46, 46, 56, 56, 57, 57, 59, 59, 64, 64, 72, 72, 78, 78, 82, 82, 95, 95, 97, 97, 121, 121, 128, 128, 143, 143, 144, 144, 171, 171, 172, 172, 180, 180, 180, 180]}, "dispersion_cm-1": {"(ζ, 0, 0)": {"ζ = 0": [0, 0, 0, 32, 42, 42, 46, 52, 52, 52, 52, 60, 60, 60, 64, 75, 78, 78, 82, 83, 86, 86, 90, 94, 98, 110, 111, 117, 133, 135, 141, 142, 144, 144, 148, 150, 167, 180, 180, 181, 194, 195], "ζ = 1/4*": [15, 15, 25, 33, 38, 43, 44, 52, 52, 52, 53, 58, 59, 61, 62, 73, 77, 79, 81, 82, 86, 90, 93, 94, 97, 107, 113, 117, 134, 134, 141, 142, 144, 144, 148, 150, 168, 177, 180, 181, 194, 194], "ζ = 1/2": [26, 26, 29, 29, 42, 42, 48, 48, 51, 51, 54, 54, 60, 60, 63, 63, 79, 79, 82, 82, 88, 88, 95, 95, 100, 100, 116, 116, 134, 134, 142, 142, 142, 142, 149, 149, 172, 172, 180, 180, 194, 194]}, "(ζ, ζ, 0)": {"ζ = 0": [0, 0, 0, 32, 42, 42, 46, 52, 52, 52, 52, 60, 60, 60, 64, 75, 78, 78, 82, 83, 86, 86, 90, 94, 98, 110, 111, 117, 133, 135, 141, 142, 144, 144, 148, 150, 167, 180, 180, 181, 194, 195], "ζ = 1/4*": [18, 21, 34, 36, 39, 40, 42, 49, 52, 53, 55, 55, 59, 60, 64, 72, 75, 79, 79, 84, 87, 91, 93, 95, 99, 101, 114, 118, 134, 134, 141, 142, 143, 144, 148, 150, 167, 174, 180, 181, 194, 194], "ζ = 1/2": [34, 34, 37, 37, 40, 40, 43, 43, 47, 47, 56, 56, 57, 57, 69, 69, 80, 80, 84, 84, 88, 88, 91, 91, 99, 99, 117, 117, 135, 135, 140, 140, 144, 144, 149, 149, 167, 167, 180, 180, 195, 195]}, "(0, 0, ζ)": {"ζ = 0": [0, 0, 0, 32, 42, 42, 46, 52, 52, 52, 52, 60, 60, 60, 65, 75, 78, 78, 82, 83, 86, 86, 90, 94, 98, 98, 111, 117, 133, 135, 141, 141, 144, 144, 150, 167, 167, 176, 180, 180, 194, 195], "ζ = 1/4*": [18, 18, 35, 37, 41, 41, 49, 49, 49, 50, 50, 59, 59, 63, 66, 74, 79, 79, 79, 80, 84, 85, 85, 89, 99, 99, 117, 119, 131, 132, 142, 142, 144, 144, 159, 168, 168, 177, 177, 179, 189, 192], "ζ = 1/2": [27, 27, 39, 39, 39, 47, 47, 48, 48, 55, 59, 61, 61, 65, 68, 69, 69, 74, 74, 78, 78, 85, 88, 88, 100, 100, 121, 122, 128, 129, 142, 142, 144, 144, 171, 171, 173, 173, 174, 177, 185, 187]}}, "density_of_states": {"bin_width_cm-1": 10, "percent_of_modes": [0, 1, 3, 6, 10, 11, 7, 7, 9, 8, 1, 3, 3, 3, 10, 2, 3, 8, 3, 2]}, "mean_frequency_cm-1": 98, "mean_frequency_by_element_cm-1": {"Ba": 73, "In": 116, "Te": 95}, "debye_temperature_of_the_mean_frequency_K": 188, "widest_gap_cm-1": 7, "branch_groups": [{"branches": 28, "range_cm-1": [0, 121], "kinetic_energy_percent": {"Te": 60, "Ba": 21, "In": 19}}, {"branches": 14, "range_cm-1": [128, 195], "kinetic_energy_percent": {"Te": 51, "In": 48}}], "zero_point_energy_meV_per_atom": 18.2, "vibrational_free_energy_meV_per_atom": {"50 K": 16, "100 K": 8, "200 K": -24, "298 K": -68, "600 K": -247, "1000 K": -545}, "vibrational_entropy_J_per_K_mol_atoms": {"50 K": 10.2, "100 K": 22.4, "200 K": 38.0, "298 K": 47.6, "600 K": 64.9, "1000 K": 77.6}, "isochoric_heat_capacity_J_per_K_mol_atoms": {"50 K": 14.1, "100 K": 20.7, "200 K": 23.7, "298 K": 24.4, "600 K": 24.8, "1000 K": 24.9}, "isochoric_specific_heat_at_298_K_J_per_g_K": 0.194, "mean_on_site_force_constant_N_per_m": {"Ba": 48, "In": 114, "Te": 83}, "rms_displacement_along_one_axis_at_298_K_Å": {"Ba": 0.137, "In": 0.127, "Te": 0.126}, "rms_displacement_along_one_axis_at_0_K_Å": {"Ba": 0.045, "In": 0.043, "Te": 0.043}, "rms_displacement_by_axis_at_298_K_Å": {"Ba": {"c": 0.158, "perpendicular to c": 0.124}, "In": {"c": 0.104, "perpendicular to c": 0.138}, "Te": {"c": 0.124, "perpendicular to c": 0.127}}}, "ground_state": {"method": "r²SCAN+rVV10", "program": "dft", "energy_above_hull_meV_per_atom": 0, "magnetic_order": "none"}, "notes_on_the_results": {"notes": ["The optical frequencies at Γ are without the shift of the longitudinal modes, which takes none above the highest.", "The zone's boundary is listed only where a wave doubles the cell. The softest mode there has 55% of its kinetic energy on Te, 26% on In and 19% on Ba."]}, "run_times": {"this_property": ["r²SCAN+rVV10 single point (14 atoms, 64 k-points): 22 s on 4 vCPUs (AMD EPYC).", "r²SCAN+rVV10 single point, 35 runs: from 16 s (14 atoms, 64 k-points) to 69 s (28 atoms, 32 k-points) on 16 vCPUs, summing to 19 min.", "r²SCAN DFPT permittivity and Born charges with their ground state (14 atoms, 54 k-points, further k-points of its own for the field's response): 55 s on 16 vCPUs (AMD EPYC).", "phonopy, phonon spectrum and thermal properties from given force constants (14 atoms): 2 s on 4 vCPUs (AMD EPYC).", "phonopy, phonon density of states from given force constants (14 atoms): 3 s on 4 vCPUs (AMD EPYC).", "phonopy, phonon dispersion from given force constants (14 atoms): 3 s on 4 vCPUs (AMD EPYC).", "Together these used 5.2 vCPU-hours."]}}